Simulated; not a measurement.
{"title": "Electromigration barriers: the Si antisite with a vacancy in W5Si3", "crystal": {"formula": "W5Si3", "structure": "W5Si3 type", "space group": "I4/mcm (140)", "r²SCAN conventional cell's edges in Å, and its angles": [9.618, 9.618, 4.94, 90.0, 90.0, 90.0]}, "method": "Plane-wave PAW DFT in our DFT code, in a periodic cell of 128 sites, at the perfect crystal's lattice at 0 K, with no spin–orbit coupling or zero-point energy. The learned potential PET-MAD proposed the starting structures, and gives none of the values. Structures and vibrations are r²SCAN's, without spin, with 0.25 eV of Gaussian smearing and k-points about 0.23 Å⁻¹ apart. Energies are single points on an interpolated mesh that is three times as fine, extrapolated from 0.15 eV of smearing to none, each with a search for lower electronic and magnetic states at 0.33 Å⁻¹. PBEsol and RPBE take those structures, scaled to their own volumes of the crystal. The smooth cutoff's middle is 360 eV in r²SCAN and 360 eV in the others. Each energy is corrected to zero pressure, by r²SCAN's stress and bulk modulus. The vibrations of form 2, form 3, form 4 and form 5 were run separately, in 60 minutes on an H100, and aren't among its listed runs.", "lab_check": "This method missed its lab check. The main method differed from the measured values of 12 energies of vacancies' formation and migration by 12% on average; 5 elements' activation energies of self-diffusion by 3% on average; 5 elements' diffusion coefficients at high temperatures by a factor of 6.9 on average (all too low); 7 tracers' activation energies in compounds by 27% on average (5 too high); and 4 tracers' diffusion coefficients in compounds by a factor of 110 on average (all too low). Those are in Al, Co, Cu, Mo, MoSi2, Ni2Si, Ni3Al, NiAl, TiAl and W, and we found no firm value for Ru, Rh or Ir. Only the compounds' tracers were outside our limits. Compounds were taken as exactly stoichiometric, though a slight excess of one element can move their energies by more than these misses.", "our_tests": "In r²SCAN, in five or six crystals of high symmetry, cells of over twice the size moved 24 single defects' formation energies by 2% on average (0.13 eV at most), and 10 vacancies' barriers by 2% (0.08 eV). One of those cells' 9 searches for an interstitial missed its lowest form, by 0.2 eV. Denser k-points moved such energies by under 1% on average, and prefactors by up to threefold. A second search, on another potential, repeated 20 of 20 defects' barriers, and VASP's single points differed on 13 by under 1% on average (0.04 eV at most). A search can still miss a lower form or route. ", "about": "As this defect travels it carries 1 Si atom with it and 2 W atoms the other way. A migration barrier is the highest saddle of the lowest route found on which the defect advances without end, over the lowest form that has the same atoms, which needn't lie on that route. How much it carries depends on its number too, so the activation energy adds its formation energy, with atoms taken from or given to the bulk. That is an effective energy at 300 °C, with the chemical potentials that the bulk's single defects set at the exact composition. Rates are from classical harmonic transition-state theory, with the forms in equilibrium with each other, and are poor for barriers under about 0.15 eV. All methods use r²SCAN's vibrations of all the free atoms, in which any mode under 1.0 THz counts as that, but for a saddle's unstable one. Diffusion is that of a walk on the listed hops. A hop with no prefactor of its own takes that of r²SCAN's limiting one, and a form with no vibrations of its own takes the entropy of r²SCAN's lowest. The walk's count of parallel paths can be threefold off. The temperatures stand for a working chip, an accelerated test and the hottest step in making its wiring, at zero pressure. The current's force isn't calculated here. Lengths are in Å, volumes in Å³, charges in e and moments in μB. Bader charges are rough, and are left out where the program found their basins unstable.", "search": {"about": "The potential tried hops of near atoms of either element into an empty site, and of two in a chain where one alone fell back. The defect had to stay within about 5 Å across, with at most three further misplaced atoms or empty sites. It sought no saddle over 7 eV. r²SCAN screened the likely hops by single points, and refined the lowest routes by climbing-image elastic bands.", "on the potential": {"forms": 274, "elastic bands": 578}, "in r²SCAN": {"single points": 45, "relaxations": 13, "elastic bands": 12}}, "effective formation energy of its lowest form, eV": {"r²SCAN": 2.67, "PBEsol": 2.55, "RPBE": 2.39, "spread": "0.28 eV, or 11% of their mean size"}, "binding energy of form 1 against its parts far apart (W vacancy and Si on W's site), in eV, positive if bound": {"r²SCAN": -0.44, "PBEsol": -0.48, "RPBE": -0.47}, "supercell": [[9.6182, -9.6182, 0.0], [-9.6182, -9.6182, 0.0], [9.6182, 0.0, -9.881]], "perfect crystal, in r²SCAN": {"Si": {"mean Bader charge": -0.49, "mean Bader volume": 13.1}, "W": {"mean Bader charge": 0.29, "mean Bader volume": 14.98}}, "forms, with energies over each method's lowest": [{"form": 1, "energy, eV": {"r²SCAN": 0.0, "PBEsol": 0.02, "RPBE": 0.0}, "in r²SCAN": {"parts": [{"part": "W vacancy", "site's multiplicity and symmetry": "16, m..", "neighbours": {"Si": "1 at 2.13, 1 at 2.38, 1 at 2.40, 1 at 2.46, 1 at 2.49, 1 at 2.73", "W": "1 at 2.78, 1 at 2.89, 1 at 2.90, 1 at 3.00, 1 at 3.12, 1 at 3.21, 1 at 3.26"}, "neighbours in the perfect cell": {"Si": "1 at 2.53, 1 at 2.56, 2 at 2.58, 2 at 2.83", "W": "1 at 2.73, 2 at 2.87, 2 at 3.02, 2 at 3.19"}, "neighbours' mean Bader charges": {"Si": -0.36, "W": 0.27}}, {"part": "Si on W's site", "site's multiplicity and symmetry": "4, -42m", "neighbours": {"W": "1 at 2.43, 1 at 2.47, 2 at 2.53, 1 at 2.68, 1 at 2.70", "Si": "1 at 2.55, 2 at 2.63"}, "Bader charge": -0.13, "Bader volume": 12.6}], "the parts' distances from each other, from an antisite's lattice site": [4.62], "other atoms far off any site, with that distance": [["Si", 0.8], ["Si", 0.75]], "structure": {"elements, in order": "Si49W78", "positions": [[4.8525, -14.3477, -3.6786], [4.8038, -14.4519, -6.1794], [-1.6045, -6.4586, -4.9202], [6.4294, -11.4774, -4.2283], [7.991, -12.7992, -7.3676], [6.3734, -8.0161, -7.2635], [0.0062, -9.6209, -1.2425], [0.0014, -9.6147, -3.7033], [3.3694, -11.2902, -2.5029], [1.6061, -6.4293, -2.4941], [3.2527, -8.0583, -5.1877], [1.6017, -3.1944, -4.942], [4.8027, -4.8031, -3.7031], [4.8067, -4.7806, -6.176], [7.9968, -6.4586, -4.9551], [6.4176, -1.6142, -4.9327], [8.0068, -3.203, -7.4221], [6.4212, -17.6269, -7.3943], [4.809, -4.7964, -8.6566], [4.8533, -14.3127, -1.267], [-1.6151, -6.4366, 0.0108], [6.3965, -11.2422, -0.099], [7.876, -12.7891, -2.4463], [6.4126, -7.9909, -2.5465], [9.6293, -9.6143, -1.2138], [9.606, -9.6281, -3.6957], [3.1813, -1.6124, -2.4478], [1.6312, -16.0374, -2.4677], [12.8108, -8.0056, -4.9122], [1.6272, -12.8072, -4.9457], [9.6343, -9.6283, -6.1763], [9.6354, -9.6161, -8.6631], [12.818, -11.2349, -7.4425], [11.2396, -6.4258, -7.3914], [3.2049, -8.0159, -0.0254], [1.6017, -3.1977, 0.0135], [4.8019, -14.454, -8.6658], [4.8088, -4.8113, -1.2429], [-1.6084, -16.0291, -0.0129], [-3.2075, -11.2176, 0.0571], [-1.5971, -12.8114, -2.4719], [-3.2027, -8.0006, -2.4482], [-0.0326, -9.6236, -6.1742], [-0.0106, -9.6302, -8.6451], [3.207, -11.1974, -7.2635], [1.6155, -6.4137, -7.4253], [-6.427, -7.9992, 0.0281], [1.6215, -12.803, -0.0166], [5.365, -10.1875, -6.1561], [4.1287, -12.2853, -4.9927], [10.3456, -11.7669, -7.4147], [9.6155, -14.4364, -6.1777], [7.5216, -10.3089, -7.4579], [8.8669, -11.7685, -4.9293], [2.1233, -10.3109, -4.9564], [12.2707, -13.6971, -7.3955], [5.5088, -12.3405, -7.4743], [-0.7147, -7.4833, -2.4664], [5.504, -6.9297, -4.9574], [-0.026, -4.7938, -3.7017], [4.7927, -9.5868, -3.8766], [2.1769, -8.9295, -2.4761], [2.6552, -5.5554, -4.9323], [4.071, -6.962, -2.4694], [-2.6578, -5.5191, -2.4574], [7.4495, -8.9816, -4.9744], [0.7545, -7.4671, -4.944], [4.0749, -2.6493, -4.9245], [0.7296, -11.7736, -7.4087], [14.4163, -9.6213, -6.1692], [9.6146, -4.8149, -6.1719], [6.966, -4.089, -4.9355], [7.4523, -0.7402, -7.4257], [-0.7288, -11.771, -4.9311], [11.768, -10.346, -4.9237], [2.6596, -13.6871, -7.4287], [5.5453, -2.6504, -7.3911], [4.0848, -12.272, 0.0428], [0.6878, -2.1652, -2.4626], [4.8399, -9.6, -1.2966], [-0.013, -4.8088, -1.2332], [-2.6606, -4.1032, 0.0224], [7.4797, -10.2863, -2.3764], [-0.7508, -2.1601, -0.0029], [2.1574, -10.3369, -0.0147], [2.6497, -4.0826, -2.4679], [6.961, -13.7763, -4.9848], [8.8905, -7.4773, -2.4723], [5.5235, -16.5812, -4.9263], [0.0064, -14.4403, -3.7053], [-4.8124, -9.6244, -3.6652], [2.1535, -18.5049, -2.4578], [2.6794, -15.1472, -4.9339], [4.0856, -16.5663, -2.4587], [6.9663, -5.5319, -2.4745], [-2.1637, -8.8985, -4.9225], [10.3407, -7.4808, -4.942], [8.8812, -7.4791, -7.4158], [5.5402, -6.9672, -0.0155], [9.6258, -4.826, -8.641], [14.4405, -9.616, -8.6701], [11.7751, -8.898, -7.4126], [2.6548, -5.5482, -0.0105], [13.7009, -6.9714, -7.4197], [6.9569, -5.5468, -7.4077], [7.4681, -8.858, 0.0545], [0.7359, -7.4681, 0.0031], [-5.5448, -12.2768, -0.0124], [0.7731, -11.7584, -2.4811], [-4.8143, -9.6189, -1.1584], [0.0135, -14.4284, -1.2423], [-2.6528, -13.6974, -0.0191], [-2.152, -10.354, -2.4615], [-0.721, -11.7733, -0.0233], [-7.4673, -10.3563, -0.0001], [2.6885, -13.6714, -2.4821], [-4.0792, -12.2692, -2.4625], [8.9008, -17.0839, -7.3997], [-4.0948, -6.9483, -0.0144], [9.611, -14.4107, -8.6485], [4.781, -9.5922, -8.4767], [2.1166, -8.9073, -7.42], [2.6746, -15.1335, -0.0196], [4.0897, -6.9198, -7.4214], [6.9599, -15.1675, -7.4374], [-2.1562, -8.8865, -0.0171], [0.7265, -17.0778, 0.0048]]}}}, {"form": 2, "energy, eV": {"r²SCAN": 0.04, "PBEsol": 0.0, "RPBE": 0.02}, "in r²SCAN": {"parts": [{"part": "W vacancy", "site's multiplicity and symmetry": "4, -42m"}, {"part": "Si on W's site", "site's multiplicity and symmetry": "4, -42m"}], "the parts' distances from each other, from an antisite's lattice site": [4.94], "its vibrations' entropy over form 1's, with thermal expansion, in k": 0.9, "its share of these defects at 300 °C": 0.23}}, {"form": 3, "energy, eV": {"r²SCAN": 0.07, "PBEsol": 0.02, "RPBE": 0.05}, "in r²SCAN": {"parts": [{"part": "W vacancy", "site's multiplicity and symmetry": "4, -42m"}, {"part": "Si on W's site", "site's multiplicity and symmetry": "4, -42m"}], "the parts' distances from each other, from an antisite's lattice site": [4.94], "its vibrations' entropy over form 1's, with thermal expansion, in k": 1.6, "its share of these defects at 300 °C": 0.25}}, {"form": 4, "energy, eV": {"r²SCAN": 0.13, "PBEsol": 0.17, "RPBE": 0.15}, "in r²SCAN": {"parts": [{"part": "W vacancy", "site's multiplicity and symmetry": "16, m.."}, {"part": "Si on W's site", "site's multiplicity and symmetry": "4, -42m"}], "the parts' distances from each other, from an antisite's lattice site": [3.02], "other atoms far off any site, with that distance": [["Si", 0.81]], "its vibrations' entropy over form 1's, with thermal expansion, in k": 0.7, "its share of these defects at 300 °C": 0.05}}, {"form": 5, "energy, eV": {"r²SCAN": 0.14, "PBEsol": 0.05, "RPBE": 0.05}, "in r²SCAN": {"parts": [{"part": "W vacancy", "site's multiplicity and symmetry": "4, -42m"}, {"part": "Si on W's site", "site's multiplicity and symmetry": "16, m.."}], "the parts' distances from each other, from an antisite's lattice site": [4.62], "its vibrations' entropy over form 1's, with thermal expansion, in k": 0.2, "its share of these defects at 300 °C": 0.03}}, {"form": 6, "energy, eV": {"r²SCAN": 0.16, "PBEsol": 0.17, "RPBE": 0.16}, "in r²SCAN": {"parts": [{"part": "W vacancy", "site's multiplicity and symmetry": "16, m.."}, {"part": "Si on W's site", "site's multiplicity and symmetry": "4, -42m"}], "the parts' distances from each other, from an antisite's lattice site": [4.78], "other atoms far off any site, with that distance": [["Si", 0.65]]}}, {"form": 7, "energy, eV": {"r²SCAN": 0.28, "PBEsol": 0.21, "RPBE": 0.21}, "in r²SCAN": {"parts": [{"part": "W vacancy", "site's multiplicity and symmetry": "4, -42m"}, {"part": "Si on W's site", "site's multiplicity and symmetry": "16, m.."}], "the parts' distances from each other, from an antisite's lattice site": [3.02]}}, {"form": 8, "energy, eV": {"r²SCAN": 0.32, "PBEsol": 0.24, "RPBE": 0.23}, "in r²SCAN": {"parts": [{"part": "W vacancy", "site's multiplicity and symmetry": "4, -42m"}, {"part": "Si on W's site", "site's multiplicity and symmetry": "16, m.."}], "the parts' distances from each other, from an antisite's lattice site": [4.78]}}, {"form": 9, "energy, eV": {"r²SCAN": 0.51, "PBEsol": 0.4, "RPBE": 0.45}, "in r²SCAN": {"parts": [{"part": "W vacancy", "site's multiplicity and symmetry": "4, -42m"}, {"part": "Si on W's site", "site's multiplicity and symmetry": "4, -42m"}], "the parts' distances from each other, from an antisite's lattice site": [2.47]}}, {"form": 10, "energy, eV": {"r²SCAN": 1.02, "PBEsol": 0.97, "RPBE": 0.99}, "in r²SCAN": {"parts": [{"part": "W vacancy", "site's multiplicity and symmetry": "16, m.."}, {"part": "Si on W's site", "site's multiplicity and symmetry": "16, m.."}], "the parts' distances from each other, from an antisite's lattice site": [3.19]}}, {"form": 11, "energy, eV": {"r²SCAN": 2.3, "PBEsol": 2.32, "RPBE": 2.17}, "in r²SCAN": {"parts": [{"part": "W vacancy", "site's multiplicity and symmetry": "16, m.."}, {"part": "Si on W's site", "site's multiplicity and symmetry": "4, -42m"}], "the parts' distances from each other, from an antisite's lattice site": [3.02], "other atoms far off any site, with that distance": [["W", 1.52], ["Si", 0.71]]}}], "hops, with energies likewise": [{"hop": 1, "from form": 7, "to form": 4, "moves": ["Si goes 1.79 Å, from W's site to W's site"], "saddle, eV": {"r²SCAN": 0.42, "PBEsol": 0.47, "RPBE": 0.39}}, {"hop": 2, "from form": 8, "to form": 6, "moves": ["Si goes 2.39 Å, from W's site to Si's site", "Si goes 1.89 Å along about ⟨112⟩, from Si's site to W's site"], "saddle, eV": {"r²SCAN": 1.4, "PBEsol": 1.29, "RPBE": 1.21}}, {"hop": 3, "from form": 10, "to form": 10, "moves": ["Si goes 3.55 Å along about ⟨112⟩, from W's site to W's site"], "saddle, eV": {"r²SCAN": 1.87, "PBEsol": 1.97, "RPBE": 1.89}}, {"hop": 4, "from form": 4, "to form": 11, "moves": ["W goes 1.54 Å, from W's site to off the sites", "Si goes 1.17 Å"], "saddle, eV": {"r²SCAN": 2.42, "PBEsol": 2.4, "RPBE": 2.27}}, {"hop": 5, "from form": 11, "to form": 11, "moves": ["Si goes 1.08 Å along about ⟨100⟩"], "saddle, eV": {"r²SCAN": 2.48, "PBEsol": 2.48, "RPBE": 2.36}}, {"hop": 6, "from form": 8, "to form": 8, "moves": ["W goes 2.11 Å along about ⟨001⟩, from W's site to W's site"], "saddle, eV": {"r²SCAN": 3.23, "PBEsol": 2.93, "RPBE": 2.85}}, {"hop": 7, "from form": 7, "to form": 7, "moves": ["W goes 2.14 Å along about ⟨001⟩, from W's site to W's site"], "saddle, eV": {"r²SCAN": 3.28, "PBEsol": 2.95, "RPBE": 2.89}, "r²SCAN Vineyard prefactor from form 1, THz": 9100.0}, {"hop": 8, "from form": 4, "to form": 9, "moves": ["W goes 3.01 Å, from W's site to W's site", "Si goes 0.84 Å along about ⟨121⟩"], "saddle, eV": {"r²SCAN": 3.42, "PBEsol": 3.27, "RPBE": 3.09}}, {"hop": 9, "from form": 6, "to form": 4, "moves": ["W goes 3.31 Å, from W's site to W's site"], "saddle, eV": {"r²SCAN": 3.68, "PBEsol": 3.63, "RPBE": 3.36}}, {"hop": 10, "from form": 8, "to form": 10, "moves": ["W goes 2.99 Å, from W's site to W's site"], "saddle, eV": {"r²SCAN": 4.03, "PBEsol": 3.84, "RPBE": 3.65}, "r²SCAN Vineyard prefactor from form 1, THz": 90.0}], "directions": {"in the basal plane": {"the hops in one period of r²SCAN's route, each in some orientation and sense": [10, 3, 10, 2, 9, 8, 8, 9, 2, 6], "limiting hop": {"r²SCAN": 10, "PBEsol": 10, "RPBE": 10}, "migration barrier, eV": {"r²SCAN": 4.03, "PBEsol": 3.84, "RPBE": 3.65, "spread": "0.38 eV, or 10% of their mean size"}, "form 1 isn't on this route, whose barrier from its own lowest form is, in eV": {"r²SCAN": 3.89, "PBEsol": 3.67, "RPBE": 3.5}, "activation energy, with its formation, eV": {"r²SCAN": 6.69, "PBEsol": 6.38, "RPBE": 6.04, "spread": "0.66 eV, or 10% of their mean size"}, "r²SCAN migration volume": 4.4, "rates": {"r²SCAN unstable mode, i THz": 1.9, "r²SCAN Vineyard prefactor from form 1, in the fixed cell, THz": 90.0, "prefactor with thermal expansion, as used, THz": 650.0, "prefactor in a method with another limiting hop or lowest form, from r²SCAN's vibrations of those, with thermal expansion, as used, THz": {"PBEsol": 260.0}, "log10 of the passages over one such saddle each way, per second, over the number of defects in the lowest form": {"100 °C": {"r²SCAN": -39.6, "PBEsol": -37.4, "RPBE": -34.5, "spread": 5.1}, "300 °C": {"r²SCAN": -20.6, "PBEsol": -19.3, "RPBE": -17.3, "spread": 3.3}, "400 °C": {"r²SCAN": -15.3, "PBEsol": -14.3, "RPBE": -12.5, "spread": 2.8}}}, "log10 of the defect's own diffusion coefficient at 300 °C, in cm²/s": {"r²SCAN": -36.2, "PBEsol": -34.8, "RPBE": -33.0}, "limiting saddle, in r²SCAN": {"moving atoms": [{"element": "W", "off the straight line": 0.58, "neighbours": {"Si": "1 at 2.37, 1 at 2.58, 1 at 2.94", "W": "1 at 2.48, 1 at 2.57, 1 at 2.64, 1 at 2.86, 1 at 2.91"}, "Bader charge": 0.18, "Bader volume": 17.2}], "structure": {"elements, in order": "Si49W78", "positions": [[4.7648, -14.3843, -3.7145], [4.6147, -14.3224, -6.1729], [-1.608, -6.423, -4.9456], [6.523, -11.2226, -4.9599], [7.9683, -12.8167, -7.4098], [6.4064, -8.0244, -7.4204], [-0.0041, -9.6121, -1.2296], [0.0186, -9.6336, -3.7173], [3.1796, -11.2509, -2.3171], [1.6088, -6.4232, -2.4269], [3.1817, -8.0125, -4.942], [1.6327, -3.2125, -4.9394], [4.8006, -4.8159, -3.7037], [4.7906, -4.8108, -6.1793], [8.0674, -6.3526, -5.195], [6.4942, -1.6275, -4.9525], [8.0884, -3.2896, -7.1605], [6.4281, -17.6181, -7.4109], [4.8144, -4.8109, -8.6485], [4.8662, -14.4414, -1.2229], [-1.6242, -6.4294, 0.0089], [6.4062, -11.2329, -0.009], [7.9791, -12.8111, -2.4998], [6.407, -8.0039, -2.507], [9.6179, -9.6057, -1.2699], [9.6216, -9.6213, -3.7179], [3.2044, -1.6137, -2.478], [1.5796, -16.0496, -2.5224], [12.8402, -8.0448, -4.9871], [1.957, -12.7642, -4.3346], [9.6182, -9.6455, -6.1849], [9.6192, -9.6378, -8.6542], [12.8275, -11.2349, -7.4228], [11.2512, -6.3823, -7.371], [3.1949, -8.0061, 0.0197], [1.6015, -3.2349, 0.0941], [4.6752, -14.367, -8.5945], [4.811, -4.8156, -1.2331], [-1.6248, -16.031, -0.0176], [-3.1989, -11.2437, 0.0227], [-1.5975, -12.8253, -2.5376], [-3.1811, -8.0055, -2.5045], [0.0024, -9.5965, -6.1863], [-0.0392, -9.5263, -8.7184], [3.1265, -11.3585, -7.5122], [1.6012, -6.4312, -7.4131], [-6.4356, -8.0322, -0.0228], [1.6107, -12.8155, -0.0194], [4.2356, -11.8913, -5.0114], [10.3513, -11.7882, -7.4257], [4.7908, -9.6126, -6.1964], [9.6199, -14.4283, -6.1839], [6.9648, -13.7152, -4.9661], [7.4783, -10.335, -7.4106], [8.9483, -11.7903, -4.9439], [2.1494, -10.3945, -4.9804], [12.2681, -13.6993, -7.4136], [5.4348, -12.2639, -7.3266], [-0.7237, -7.4708, -2.4775], [5.5519, -6.9561, -4.9487], [0.005, -4.8142, -3.6753], [4.7804, -9.6339, -3.7129], [2.1593, -8.8901, -2.4764], [2.6488, -5.5403, -4.9377], [4.0733, -6.9643, -2.4795], [-2.6611, -5.5353, -2.4906], [7.4687, -8.856, -4.9459], [0.7264, -7.471, -4.9471], [4.1075, -2.6504, -4.9503], [0.6375, -11.5599, -7.6054], [14.4599, -9.649, -6.1817], [6.9342, -4.1126, -4.9363], [7.486, -0.7664, -7.4362], [-0.5791, -11.855, -4.966], [11.7708, -10.363, -4.9488], [1.2106, -13.6517, -6.4031], [5.5812, -2.6698, -7.4076], [4.1027, -12.2887, 0.0356], [0.7409, -2.163, -2.4636], [4.8193, -9.6045, -1.2363], [-0.0093, -4.8016, -1.1714], [-2.6543, -4.0724, -0.0288], [7.4661, -10.3401, -2.4968], [-0.7705, -2.1382, -0.0867], [2.1525, -10.341, 0.0091], [2.6562, -4.0772, -2.487], [5.4589, -12.2693, -2.6019], [8.8678, -7.4613, -2.4845], [5.5483, -16.5456, -4.9549], [-0.0014, -14.4348, -3.9316], [-4.7883, -9.6341, -3.7146], [2.1664, -18.5012, -2.5016], [2.6629, -15.2225, -4.8567], [4.0995, -16.5799, -2.4589], [6.9597, -5.5381, -2.4735], [-2.1383, -8.893, -4.9595], [10.3187, -7.4897, -4.9675], [8.8894, -7.5023, -7.4362], [5.5179, -6.9352, 0.0071], [9.5516, -4.8542, -8.481], [14.4384, -9.6112, -8.6473], [11.764, -8.8895, -7.3952], [2.6636, -5.5458, -0.0481], [13.7113, -6.9582, -7.3992], [6.9392, -5.5436, -7.4395], [7.4445, -8.8781, -0.0297], [0.7268, -7.4729, -0.0018], [-5.5112, -12.2853, -0.0667], [0.7261, -11.7477, -2.4082], [-4.7903, -9.6174, -1.2506], [-0.0264, -14.4289, -1.3299], [-2.689, -13.7136, 0.0237], [-2.134, -10.3535, -2.4766], [-0.7565, -11.7832, 0.0208], [-7.4685, -10.3723, -0.0372], [2.7036, -13.803, -2.2675], [-4.0669, -12.2789, -2.4913], [8.8676, -17.0497, -7.4231], [-4.0977, -6.984, 0.0027], [9.6129, -14.422, -8.6879], [4.7907, -9.6371, -8.6631], [2.1635, -8.907, -7.4468], [2.6553, -15.1958, 0.0626], [4.0841, -6.9601, -7.4132], [6.907, -15.1419, -7.4031], [-2.1555, -8.9051, -0.016], [0.7256, -17.0664, -0.0323]]}}}, "along c": {"the hops in one period of r²SCAN's route, each in some orientation and sense": [7, 1, 4, 5, 4, 1, 7, 1, 4, 5, 4, 1], "limiting hop": {"r²SCAN": 7, "PBEsol": 7, "RPBE": 7}, "migration barrier, eV": {"r²SCAN": 3.28, "PBEsol": 2.95, "RPBE": 2.89, "spread": "0.39 eV, or 13% of their mean size"}, "form 1 isn't on this route, whose barrier from its own lowest form is, in eV": {"r²SCAN": 3.15, "PBEsol": 2.77, "RPBE": 2.74}, "activation energy, with its formation, eV": {"r²SCAN": 5.95, "PBEsol": 5.49, "RPBE": 5.27, "spread": "0.68 eV, or 12% of their mean size"}, "r²SCAN migration volume": -3.3, "rates": {"r²SCAN unstable mode, i THz": 3.2, "r²SCAN Vineyard prefactor from form 1, in the fixed cell, THz": 9100.0, "doubt": "This prefactor is over a hundred times our hops' median. Higher saddles tend to have larger ones, as they soften more of the vibrations. We haven't tested whether the harmonic approximation holds there, so these rates may be far off.", "modes too soft to be harmonic, which count as 1.0 THz, with a slightly unstable one negative": [0.9], "prefactor with thermal expansion, as used, THz": 2100.0, "prefactor in a method with another limiting hop or lowest form, from r²SCAN's vibrations of those, with thermal expansion, as used, THz": {"PBEsol": 840.0}, "log10 of the passages over one such saddle each way, per second, over the number of defects in the lowest form": {"100 °C": {"r²SCAN": -29.0, "PBEsol": -24.9, "RPBE": -23.7, "spread": 5.3}, "300 °C": {"r²SCAN": -13.5, "PBEsol": -11.0, "RPBE": -10.1, "spread": 3.4}, "400 °C": {"r²SCAN": -9.2, "PBEsol": -7.1, "RPBE": -6.3, "spread": 2.9}}}, "log10 of the defect's own diffusion coefficient at 300 °C, in cm²/s": {"r²SCAN": -29.4, "PBEsol": -26.7, "RPBE": -26.1}, "limiting saddle, in r²SCAN": {"moving atoms": [{"element": "W", "off the straight line": 0.11, "neighbours": {"Si": "1 at 2.41, 1 at 2.43, 1 at 2.50", "W": "1 at 2.85, 2 at 2.87"}, "Bader charge": 0.29, "Bader volume": 17.4}], "structure": {"elements, in order": "Si49W78", "positions": [[4.772, -14.4, -3.7192], [4.7721, -14.4, -6.1618], [-1.6208, -6.4347, -4.9404], [6.6004, -11.3302, -4.94], [7.9673, -12.796, -7.341], [6.3966, -8.0247, -7.1997], [-0.0036, -9.6267, -1.2361], [-0.0352, -9.6222, -3.6994], [3.1619, -11.1917, -2.5111], [1.6103, -6.412, -2.4915], [3.13, -7.9475, -4.9405], [1.6541, -3.1907, -4.9405], [4.8118, -4.7769, -3.6979], [4.8118, -4.777, -6.183], [8.0321, -6.3968, -4.9404], [6.4311, -1.6054, -4.9404], [8.0022, -3.1885, -7.4384], [6.4159, -17.6341, -7.4598], [4.8172, -4.8135, -8.6481], [4.817, -14.4145, -1.2477], [-1.6191, -6.4211, 0.014], [6.3902, -11.2159, -0.1516], [7.9673, -12.796, -2.5401], [6.3968, -8.0246, -2.6812], [9.6207, -9.6162, -1.2347], [9.682, -9.6167, -3.6942], [3.2076, -1.6024, -2.4084], [1.6181, -16.0602, -2.4566], [12.8412, -7.9952, -4.9406], [1.6676, -12.8264, -4.9406], [9.682, -9.6166, -6.1867], [9.6207, -9.6162, -8.6462], [12.8258, -11.2206, -7.4726], [11.2363, -6.442, -7.4245], [3.2118, -8.0261, -0.0748], [1.6107, -3.1977, 0.0202], [4.817, -14.4144, -8.6333], [4.8172, -4.8135, -1.2328], [-1.619, -16.0393, -0.0141], [-3.2281, -11.2159, 0.1516], [-1.616, -12.8067, -2.4426], [-3.2023, -8.0158, -2.4214], [-0.0351, -9.6222, -6.1817], [-0.0036, -9.6267, -8.6449], [3.1618, -11.1916, -7.3698], [1.6103, -6.412, -7.3896], [-6.4065, -8.0261, 0.0745], [1.6107, -12.8159, -0.0202], [4.0858, -12.0707, -4.9403], [10.3584, -11.773, -7.4407], [9.6294, -14.4254, -6.1773], [6.9905, -13.7478, -4.9405], [7.4543, -10.3093, -7.3492], [9.0147, -11.7631, -4.9405], [2.0617, -10.3635, -4.9404], [12.287, -13.6881, -7.4263], [5.4224, -12.2155, -7.2048], [-0.7417, -7.4685, -2.4589], [5.5567, -6.9042, -4.9405], [0.0112, -4.8072, -3.7037], [4.8343, -9.6858, -4.9406], [2.1677, -8.8701, -2.5136], [2.666, -5.4899, -4.9405], [4.1006, -6.9833, -2.5057], [-2.6754, -5.5441, -2.4682], [7.5799, -8.8584, -4.9405], [0.6778, -7.4677, -4.9405], [4.1124, -2.632, -4.9405], [0.7243, -11.7762, -7.4032], [14.4315, -9.6198, -6.2159], [9.6333, -4.8066, -6.1838], [6.964, -4.0816, -4.9405], [7.4524, -0.7266, -7.4427], [-0.7239, -11.7845, -4.9405], [11.8129, -10.3347, -4.9405], [2.654, -13.7395, -7.4588], [5.5326, -2.6451, -7.4308], [4.0892, -12.2804, -0.0194], [0.7402, -2.1548, -2.4403], [4.8135, -9.5944, -1.5126], [-0.0165, -4.7963, -1.2436], [-2.6697, -4.0652, -0.0302], [7.4544, -10.3093, -2.5317], [-0.7555, -2.148, -0.0292], [2.1525, -10.3582, -0.0386], [2.6688, -4.0699, -2.4547], [5.4222, -12.2158, -2.676], [8.8914, -7.4658, -2.456], [5.545, -16.5707, -4.9405], [0.0151, -14.4248, -3.6972], [-4.8051, -9.6198, -3.6652], [2.175, -18.5108, -2.4429], [2.6739, -15.1362, -4.9405], [4.1037, -16.5826, -2.4402], [6.9687, -5.5253, -2.4627], [-2.1793, -8.8999, -4.9406], [10.3617, -7.4732, -4.9405], [8.8914, -7.4658, -7.425], [5.54, -6.9664, -0.0314], [9.6152, -4.8125, -8.6551], [14.4362, -9.6243, -8.7746], [11.7933, -8.8925, -7.4381], [2.6584, -5.5546, -0.0327], [13.722, -6.9644, -7.4408], [6.9687, -5.5254, -7.4184], [7.4621, -8.8907, -0.0287], [0.7325, -7.4721, -0.0259], [-5.5291, -12.2804, 0.0195], [0.7243, -11.7761, -2.4779], [-4.8002, -9.6243, -1.1065], [-0.003, -14.4307, -1.2259], [-2.6696, -13.6834, 0.0303], [-2.1658, -10.3448, -2.4383], [-0.7555, -11.7662, 0.0293], [-7.4656, -10.3582, 0.0386], [2.654, -13.7397, -2.4221], [-4.0856, -12.2634, -2.4502], [8.8764, -17.0867, -7.4221], [-4.0783, -6.9664, 0.0313], [9.6018, -14.4146, -8.6374], [4.8134, -9.5945, -8.3686], [2.1677, -8.87, -7.3675], [2.6583, -15.1728, 0.0327], [4.1005, -6.9831, -7.3755], [6.9429, -15.1624, -7.4128], [-2.1562, -8.8907, 0.0286], [0.7325, -17.0903, 0.0258]]}}}}, "for reference, copper's vacancy, calculated alike": {"migration barrier, eV": {"r²SCAN": 0.81, "PBEsol": 0.82, "RPBE": 0.69}, "activation energy, with its formation, eV": {"r²SCAN": 1.96, "PBEsol": 2.07, "RPBE": 1.68}}, "doubts": ["Some of these results are doubtful; see the notes after them."], "notes_on_the_results": {"doubts": ["The potential's search left paths untried or unsettled that might be lower."]}, "run_times": ["r²SCAN relaxation of the crystal, and its stresses in each functional, in our DFT code (16 atoms): 306 s on 16 vCPUs (AMD EPYC).", "r²SCAN relaxation in our DFT code (128 atoms): 7 s on one H200.", "r²SCAN single point, with a search for lower electronic states, in our DFT code (128 atoms): 20 s on one H200.", "PBEsol single point, with a search for lower electronic states, in our DFT code (128 atoms): 13 s on one H200.", "RPBE single point, with a search for lower electronic states, in our DFT code (128 atoms): 14 s on one H200.", "r²SCAN vibrations in our DFT code, 2 runs (128 atoms): 17 to 18 s each on one H200.", "search for forms and paths on a learned potential (127 atoms): 7,661 s on 16 vCPUs (AMD EPYC).", "r²SCAN single points on proposed structures in our DFT code, 8 runs (127 atoms): 150 to 1,730 s each on 16 vCPUs (AMD EPYC, Intel Xeon).", "r²SCAN relaxation in our DFT code, 11 runs (127 atoms): 51 to 230 s each on 16 vCPUs (AMD EPYC, Intel Xeon).", "r²SCAN climbing-image elastic band in our DFT code, 9 runs (127 atoms): 500 to 2,384 s each on 16 vCPUs (AMD EPYC, Intel Xeon).", "r²SCAN relaxation in our DFT code, 2 runs (127 atoms): 10 to 17 s each on one H100.", "r²SCAN climbing-image elastic band in our DFT code, 3 runs (127 atoms): 24 to 47 s each on one H100.", "r²SCAN single point, with a search for lower electronic states, in our DFT code, 21 runs (127 atoms): 304 to 1,074 s each on 16 vCPUs (AMD EPYC, AMD EPYC 9755, AMD EPYC 9R45, Intel Xeon, Intel Xeon 6975P-C, Intel Xeon Platinum 8259CL, Intel Xeon Platinum 8488C).", "PBEsol single point, with a search for lower electronic states, in our DFT code, 21 runs (127 atoms): 131 to 601 s each on 16 vCPUs (AMD EPYC, AMD EPYC 9755, AMD EPYC 9R45, Intel Xeon, Intel Xeon 6975P-C, Intel Xeon Platinum 8375C).", "RPBE single point, with a search for lower electronic states, in our DFT code, 21 runs (127 atoms): 162 to 670 s each on 16 vCPUs (AMD EPYC, AMD EPYC 9755, AMD EPYC 9R45, Intel Xeon, Intel Xeon 6975P-C, Intel Xeon Platinum 8488C).", "r²SCAN vibrations, for some of the atoms, in our DFT code, 14 runs (127 atoms): 123 to 152 s each on one H100.", "r²SCAN vibrations, for some of the atoms, in our DFT code, 7 runs (127 atoms): 3,087 to 14,250 s each on 16 vCPUs (AMD EPYC 9R45, Intel Xeon, Intel Xeon 6975P-C)."]}